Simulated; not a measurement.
{"material": "C2/m AlNbO₄(001) on R-3m Bi₂Se₃(0001)", "family": "junctions of semiconductors and insulators", "design": {"substrate": "Bi2Se3", "film": "AlNbO4", "fit": 1}, "method": "One abrupt interface between two stoichiometric slabs in vacuum, at 0 K, with the film strained to the substrate. Indices are on the axes of each space group's standard setting. Each crystal was relaxed beforehand in r²SCAN+rVV10 in VASP. The learned potential PET-MAD ranked its faces and endings, and with D3 chose the arrangement, and but for magnetic metals and some other magnets set the film's thinning and inner displacements and each slab's far face, which DFT holds as they are. r²SCAN+rVV10 in our DFT code (PAW, 480 eV, dipole correction) relaxed up to 6 Å on each side of the interface, and the same atoms of each slab alone, for up to three pairs of endings. The values are those of the pair with the highest work of separation less the cost of its two cuts, which is the potential's less what the bare slabs gain in DFT. Band edges are those of the unstrained bulk crystals in HSE06, plus any spin–orbit shift, lined up by the atoms' potentials in each slab's middle, and followed to the interface along any field there. The spin–orbit shifts of Bi₂Se₃ are HSE06's own, on that build. They're how far the whole zone's edges move, against the mean potential, when the coupling is turned on. The spin–orbit shifts of AlNbO₄ are from r²SCAN in VASP.", "check_against_measurements": {"summary": "The valence offsets were compared with published measurements on 103 pairs, whatever face was measured, and the conduction offsets on 40, many of them derived from measured gaps. They were 0.91 and 0.93 eV off (root mean square). Half of the valence offsets were within 0.38 eV, but 19 missed by over 1 eV, and the worst by 3.9 eV. Sorted afterwards, those with a face that is said to be made neutral by a partly filled plane, or with a warning of a field, did no better than predicting no change, and those with a gap of over 6 eV were about 1.2 eV off. The work and the dipole are unchecked. About a fifth of the library was added after this comparison: most of its magnets, ordered alloys and semimetals, every crystal of over 24 atoms, and those with Pr, Nd or a noble gas.", "properties": {"valence offset": {"bar": "missed, with a mean error in a change of 0.92 eV, against a bar of 0.35 and 1.76 for predicting no change", "least_change_taken_as_resolved": "0.95 eV"}, "conduction offset": {"bar": "missed, with a mean error in a change of 0.70 eV, against a bar of 0.35 and 1.42 for predicting no change", "least_change_taken_as_resolved": "0.95 eV"}}}, "known_limit": "Our DFT code often warns that a k-mesh, which is shifted off Γ, lacks the crystal's symmetry. For 107 bulk crystals with that warning, the HSE06 gaps were within 0.1 eV of VASP's. Its effect on the slabs is untested.", "warnings": ["Nothing tests how far the two crystals would react in time, or whether this interface could be grown. Other faces, endings or oxygen contents can give very different values."], "caution": "Some of these results are doubtful; see the notes after them.", "substrate": {"formula": "Bi2Se3", "space_group": "R-3m", "lattice_lengths_A": [4.148, 4.148, 29.205], "face": "(0001)", "cells_in_the_ending": 1, "outer_planes_before_relaxing": "Se, Bi at 1.6 Å", "on_the_relaxed_bare_face": "each element's outermost atom lies at a depth of 0.0 Å for Se and 1.6 Å for Bi", "hse06_gap_eV": null, "r2scan_rvv10_gap_without_spin_orbit_coupling_eV": 0.57, "spin_orbit_coupling_included": true, "bare_ionisation_energy_eV": null, "bare_electron_affinity_eV": null}, "film": {"formula": "AlNbO4", "space_group": "C2/m", "lattice_lengths_A": [12.107, 3.755, 6.469], "face": "(001)", "cells_in_the_ending": 1, "outer_planes_before_relaxing": "AlO₂, NbO at 0.5 Å, O at 2.1 Å, O at 2.4 Å", "on_the_relaxed_bare_face": "each element's outermost atom lies at a depth of 0.0 Å for O, 0.4 Å for Al and 0.7 Å for Nb", "note": "The lattice lengths are the unstrained crystal's, and the bare levels the strained film's.", "hse06_gap_eV": 5.11, "r2scan_rvv10_gap_without_spin_orbit_coupling_eV": 4.04, "spin_orbit_coupling_included": true, "bare_ionisation_energy_eV": 8.4, "bare_electron_affinity_eV": 3.29}, "fit": "4 cells of AlNbO₄(001) on 6 of Bi₂Se₃(0001), with [130] along [1-210], in 89.4 Å² and 234 atoms; the film is strained by +0.4% and −2.1% in the plane and +0.8% along its normal", "values": {"valence_offset_eV": null, "conduction_offset_eV": null, "work_of_separation_J_per_m2": 0.28, "shortest_distance_across_A": 3.13, "interface_dipole_eV": -0.04, "alignment": null}, "standard_errors": {}, "definitions": {"valence_offset_eV": "The film's valence edge less the substrate's.", "conduction_offset_eV": "The film's conduction edge less the substrate's.", "work_of_separation_J_per_m2": "The energy to part the interface into two relaxed slabs, with the film still strained.", "shortest_distance_across_A": "The shortest distance between an atom of the substrate and one of the film.", "interface_dipole_eV": "How far joining raises the film's levels against the substrate's, from where a common vacuum level puts them."}, "search": ["the learned potential PET-MAD, with D3's dispersion, relaxed 32 placings, and has a work of separation of 0.24 J/m² for this one", "Bi₂Se₃ ends, before relaxing and in one cell of its face, in Se, Bi at 1.6 Å", "AlNbO₄ ends, before relaxing and in one cell of its face, in AlO₂, NbO at 0.5 Å, O at 2.1 Å, O at 2.4 Å"], "other_endings": [], "bonding": "shortest distance across 3.13 Å (O–Se, the film's atom first); contacts within 1.17 times their covalent radii and 0.7 Å of both atoms' shortest: none", "structure": {"cell_A": [[-8.295, 0.0, 0.0], [2.074, -10.776, 0.0], [0.0, 0.0, 60.48]], "symbols": "Se Bi Se Bi Se Se Bi Se Bi Se Se Bi Se Bi Se Se Bi Se Bi Se Se Bi Se Bi Se Se Bi Se Bi Se Se Bi Se Bi Se Se Bi Se Bi Se Se Bi Se Bi Se Se Bi Se Bi Se Se Bi Se Bi Se Se Bi Se Bi Se Se Bi Se Bi Se Se Bi Se Bi Se Se Bi Se Bi Se Se Bi Se Bi Se Se Bi Se Bi Se Se Bi Se Bi Se O O Al O Nb O O Nb O Al O O O O Al O Nb O O Nb O Al O O O O Al O Nb O O Nb O Al O O O O Al O Nb O O Nb O Al O O O O Al O Nb O O Nb O Al O O O O Al O Nb O O Nb O Al O O O O Al O Nb O O Nb O Al O O O O Al O Nb O O Nb O Al O O O O Al O Nb O O Nb O Al O O O O Al O Nb O O Nb O Al O O O O Al O Nb O O Nb O Al O O O O Al O Nb O O Nb O Al O O", "substrate_atoms": 90, "positions_from_the_learned_potential_A": [[-2.07, -3.59, 7.06], [-2.07, -5.98, 8.6], [-4.14, -4.79, 10.53], [-4.15, -7.18, 12.45], [-2.07, -5.99, 14.01], [-4.15, -4.79, 16.76], [-4.15, -7.18, 18.32], [-2.07, -5.99, 20.25], [-4.15, -4.79, 22.19], [-4.15, -7.18, 23.75], [-2.07, -5.99, 26.49], [-4.15, -4.79, 28.05], [-4.16, -7.19, 29.98], [-2.09, -5.99, 31.89], [-4.13, -4.77, 33.43], [-2.07, -10.77, 7.06], [-4.14, -2.39, 8.6], [-6.22, -1.19, 10.53], [-6.22, -3.59, 12.45], [-4.15, -2.39, 14.01], [-6.22, -1.2, 16.76], [-6.22, -3.59, 18.32], [-4.15, -2.39, 20.25], [-6.22, -1.2, 22.19], [-6.22, -3.59, 23.75], [-4.15, -2.39, 26.49], [-6.22, -1.2, 28.05], [-6.22, -3.61, 29.97], [-4.17, -2.4, 31.9], [-6.22, -1.23, 33.45], [-6.21, -3.59, 7.06], [-6.22, -5.98, 8.6], [0.01, -4.79, 10.53], [0.0, -7.18, 12.45], [-6.22, -5.99, 14.01], [-0.0, -4.79, 16.76], [0.0, -7.18, 18.32], [-6.22, -5.99, 20.25], [0.0, -4.79, 22.19], [0.0, -7.18, 23.75], [-6.22, -5.99, 26.49], [0.0, -4.79, 28.05], [0.01, -7.17, 29.97], [-6.26, -5.98, 31.91], [-0.03, -4.76, 33.43], [-6.21, -10.77, 7.06], [0.01, -2.39, 8.6], [-2.07, -1.19, 10.53], [-2.07, -3.59, 12.45], [0.0, -2.39, 14.01], [-2.07, -1.2, 16.76], [-2.07, -3.59, 18.32], [0.0, -2.39, 20.25], [-2.07, -1.2, 22.19], [-2.07, -3.59, 23.75], [-0.0, -2.39, 26.49], [-2.07, -1.2, 28.05], [-2.07, -3.6, 29.96], [-0.02, -2.4, 31.89], [-2.08, -1.19, 33.41], [0.01, -7.18, 7.06], [0.01, -9.57, 8.6], [-2.07, -8.38, 10.53], [-2.07, -10.78, 12.45], [0.0, -9.58, 14.01], [-2.07, -8.38, 16.76], [-2.07, -10.78, 18.32], [0.0, -9.58, 20.25], [-2.07, -8.38, 22.19], [-2.07, -10.78, 23.75], [-0.0, -9.58, 26.49], [-2.07, -8.38, 28.05], [-4.17, -0.01, 29.95], [-0.01, -9.59, 31.87], [-2.07, -8.38, 33.42], [-4.14, -7.18, 7.06], [-4.14, -9.57, 8.6], [-6.22, -8.38, 10.53], [2.07, -10.78, 12.45], [-4.15, -9.58, 14.01], [-6.22, -8.38, 16.76], [2.07, -10.78, 18.32], [-4.15, -9.58, 20.25], [-6.22, -8.38, 22.19], [-6.22, -10.78, 23.75], [-4.15, -9.58, 26.49], [-6.22, -8.38, 28.05], [-6.22, -10.77, 29.96], [-4.17, -9.58, 31.92], [-6.26, -8.41, 33.42], [-2.31, -8.41, 53.42], [0.61, -8.28, 53.26], [-0.99, -7.22, 53.02], [0.43, -5.87, 53.14], [-3.6, -9.55, 52.74], [-1.06, -7.3, 51.22], [-3.49, -9.45, 50.95], [-0.95, -7.19, 49.44], [0.72, -8.18, 49.23], [-3.59, -9.55, 49.09], [0.57, -5.74, 48.87], [-2.27, -8.33, 48.83], [-0.84, -7.07, 47.15], [-3.68, -9.64, 47.1], [0.48, -5.84, 46.89], [-1.24, -9.89, 46.72], [-2.17, -8.19, 46.49], [0.37, -5.97, 45.06], [-2.05, -8.09, 44.7], [0.48, -5.87, 43.27], [-3.55, -9.55, 43.04], [-2.16, -8.23, 42.87], [-1.11, -9.81, 42.66], [-0.84, -6.99, 42.61], [0.6, -5.73, 40.94], [-2.25, -8.32, 40.89], [-1.19, -9.9, 40.67], [0.2, -8.58, 40.53], [-0.72, -6.87, 40.32], [-1.29, -10.02, 38.81], [-0.61, -6.75, 38.54], [-1.19, -9.91, 37.03], [-2.11, -8.2, 36.69], [-0.69, -6.85, 36.75], [0.3, -8.48, 36.5], [-4.55, -0.26, 36.32], [-4.9, -5.71, 53.42], [-1.98, -5.59, 53.26], [-3.58, -4.53, 53.02], [-2.16, -3.17, 53.14], [-6.19, -6.85, 52.74], [-3.65, -4.61, 51.22], [-6.08, -6.75, 50.95], [-3.54, -4.5, 49.44], [-1.87, -5.49, 49.23], [-6.19, -6.86, 49.09], [-2.02, -3.05, 48.87], [-4.87, -5.64, 48.83], [-3.43, -4.38, 47.15], [-6.27, -6.94, 47.1], [-2.11, -3.15, 46.89], [-3.83, -7.2, 46.72], [-4.76, -5.5, 46.49], [-2.22, -3.28, 45.06], [-4.64, -5.4, 44.7], [-2.11, -3.18, 43.27], [-6.14, -6.86, 43.04], [-4.75, -5.53, 42.87], [-3.7, -7.12, 42.66], [-3.43, -4.3, 42.61], [-1.99, -3.04, 40.93], [-4.84, -5.62, 40.89], [-3.78, -7.2, 40.68], [-2.39, -5.88, 40.54], [-3.31, -4.17, 40.31], [-3.89, -7.3, 38.83], [-3.2, -4.07, 38.52], [-3.78, -7.21, 37.05], [-4.7, -5.51, 36.65], [-3.28, -4.16, 36.72], [-2.28, -5.79, 36.48], [-5.06, -8.35, 36.36], [-7.49, -3.02, 53.42], [-4.57, -2.89, 53.26], [-6.17, -1.83, 53.02], [-4.75, -0.48, 53.14], [-0.49, -4.16, 52.74], [-6.24, -1.92, 51.22], [-0.38, -4.06, 50.95], [-6.13, -1.81, 49.44], [-4.46, -2.79, 49.23], [-0.48, -4.16, 49.09], [-4.61, -0.35, 48.87], [-7.46, -2.94, 48.83], [-6.02, -1.68, 47.15], [-0.57, -4.25, 47.1], [-4.7, -0.45, 46.89], [-6.42, -4.5, 46.72], [-7.35, -2.8, 46.49], [-4.81, -0.58, 45.06], [-7.23, -2.71, 44.7], [-4.7, -0.48, 43.27], [-0.44, -4.17, 43.04], [-7.34, -2.84, 42.87], [-6.29, -4.42, 42.66], [-6.02, -1.61, 42.61], [-4.59, -0.34, 40.93], [-7.43, -2.93, 40.89], [-6.37, -4.51, 40.67], [-4.98, -3.19, 40.52], [-5.91, -1.48, 40.3], [-6.48, -4.6, 38.82], [-5.81, -1.38, 38.51], [-6.37, -4.51, 37.03], [-7.3, -2.81, 36.59], [-5.88, -1.46, 36.71], [-4.88, -3.09, 36.49], [0.65, -5.68, 36.37], [-1.79, -0.33, 53.42], [-7.16, -0.2, 53.26], [1.6, -9.91, 53.02], [-5.27, -8.56, 53.14], [-3.08, -1.46, 52.74], [1.54, -10.0, 51.22], [-2.97, -1.36, 50.95], [1.64, -9.89, 49.44], [-7.06, -0.1, 49.23], [-3.08, -1.47, 49.09], [-5.13, -8.43, 48.87], [-1.75, -0.25, 48.83], [1.75, -9.77, 47.15], [-3.16, -1.56, 47.1], [-5.22, -8.54, 46.89], [-0.72, -1.81, 46.72], [-1.65, -0.11, 46.49], [-5.33, -8.66, 45.06], [-1.53, -0.01, 44.7], [-5.22, -8.57, 43.27], [-3.03, -1.47, 43.04], [-1.64, -0.14, 42.87], [-0.59, -1.73, 42.66], [1.75, -9.69, 42.61], [-5.11, -8.42, 40.94], [-1.73, -0.24, 40.89], [-0.67, -1.82, 40.66], [-7.58, -0.5, 40.52], [-6.43, -9.56, 40.32], [-0.77, -1.93, 38.8], [-6.33, -9.45, 38.53], [-0.67, -1.83, 37.01], [-1.59, -0.12, 36.63], [-6.39, -9.54, 36.74], [-7.48, -0.39, 36.5], [-1.95, -2.97, 36.33]], "relaxed_positions_A": [[-2.07, -3.59, 7.06], [-2.07, -5.98, 8.6], [-4.14, -4.79, 10.53], [-4.15, -7.18, 12.45], [-2.07, -5.99, 14.01], [-4.15, -4.79, 16.76], [-4.15, -7.18, 18.32], [-2.07, -5.99, 20.25], [-4.15, -4.79, 22.19], [-4.15, -7.18, 23.75], [-2.07, -5.99, 26.49], [-4.15, -4.79, 28.05], [-4.16, -7.19, 29.99], [-2.08, -5.97, 31.9], [-4.14, -4.77, 33.46], [-2.07, -10.77, 7.06], [-4.14, -2.39, 8.6], [-6.22, -1.19, 10.53], [-6.22, -3.59, 12.45], [-4.15, -2.39, 14.01], [-6.22, -1.2, 16.76], [-6.22, -3.59, 18.32], [-4.15, -2.39, 20.25], [-6.22, -1.2, 22.19], [-6.22, -3.59, 23.75], [-4.15, -2.39, 26.49], [-6.22, -1.2, 28.05], [-6.22, -3.59, 29.99], [-4.15, -2.38, 31.93], [-6.23, -1.22, 33.47], [-6.21, -3.59, 7.06], [-6.22, -5.98, 8.6], [0.01, -4.79, 10.53], [0.0, -7.18, 12.45], [-6.22, -5.99, 14.01], [0.0, -4.79, 16.76], [0.0, -7.18, 18.32], [-6.22, -5.99, 20.25], [0.0, -4.79, 22.19], [0.0, -7.18, 23.75], [-6.22, -5.99, 26.49], [0.0, -4.79, 28.05], [0.01, -7.17, 29.98], [-6.25, -5.97, 31.91], [-0.02, -4.76, 33.46], [-6.21, -10.77, 7.06], [0.01, -2.39, 8.6], [-2.07, -1.19, 10.53], [-2.07, -3.59, 12.45], [0.0, -2.39, 14.01], [-2.07, -1.2, 16.76], [-2.07, -3.59, 18.32], [0.0, -2.39, 20.25], [-2.07, -1.2, 22.19], [-2.07, -3.59, 23.75], [0.0, -2.39, 26.49], [-2.07, -1.2, 28.05], [-2.08, -3.59, 29.97], [-0.02, -2.39, 31.91], [-2.07, -1.17, 33.47], [0.01, -7.18, 7.06], [0.01, -9.57, 8.6], [-2.07, -8.38, 10.53], [-2.07, -10.78, 12.45], [0.0, -9.58, 14.01], [-2.07, -8.38, 16.76], [-2.07, -10.78, 18.32], [0.0, -9.58, 20.25], [-2.07, -8.38, 22.19], [-2.07, -10.78, 23.75], [0.0, -9.58, 26.49], [-2.07, -8.38, 28.05], [-4.17, -0.0, 29.97], [-0.0, -9.58, 31.89], [-2.08, -8.37, 33.45], [-4.14, -7.18, 7.06], [-4.14, -9.57, 8.6], [-6.22, -8.38, 10.53], [2.07, -10.78, 12.45], [-4.15, -9.58, 14.01], [-6.22, -8.38, 16.76], [2.07, -10.78, 18.32], [-4.15, -9.58, 20.25], [-6.22, -8.38, 22.19], [-6.22, -10.78, 23.75], [-4.15, -9.58, 26.49], [-6.22, -8.38, 28.05], [-6.22, -10.76, 29.97], [-4.16, -9.57, 31.93], [-6.26, -8.39, 33.45], [-2.31, -8.41, 53.43], [0.61, -8.28, 53.27], [-0.99, -7.22, 53.03], [0.44, -5.87, 53.15], [-3.6, -9.55, 52.75], [-1.05, -7.31, 51.23], [-3.49, -9.45, 50.96], [-0.95, -7.2, 49.45], [0.72, -8.18, 49.24], [-3.59, -9.55, 49.1], [0.57, -5.74, 48.88], [-2.27, -8.33, 48.84], [-0.84, -7.07, 47.16], [-3.68, -9.64, 47.11], [0.48, -5.84, 46.9], [-1.24, -9.89, 46.73], [-2.16, -8.19, 46.5], [0.37, -5.97, 45.07], [-2.04, -8.09, 44.71], [0.49, -5.87, 43.28], [-3.55, -9.56, 43.05], [-2.15, -8.23, 42.88], [-1.11, -9.81, 42.67], [-0.84, -7.0, 42.62], [0.61, -5.73, 40.96], [-2.24, -8.32, 40.9], [-1.19, -9.9, 40.67], [0.2, -8.58, 40.54], [-0.72, -6.87, 40.33], [-1.29, -10.03, 38.83], [-0.61, -6.75, 38.55], [-1.18, -9.91, 37.04], [-2.1, -8.2, 36.72], [-0.68, -6.86, 36.76], [0.3, -8.48, 36.5], [-4.54, -0.27, 36.33], [-4.9, -5.72, 53.43], [-1.98, -5.59, 53.27], [-3.58, -4.53, 53.03], [-2.16, -3.17, 53.15], [-6.19, -6.85, 52.75], [-3.65, -4.61, 51.23], [-6.08, -6.75, 50.96], [-3.54, -4.5, 49.45], [-1.87, -5.49, 49.24], [-6.18, -6.86, 49.1], [-2.02, -3.05, 48.88], [-4.86, -5.64, 48.84], [-3.43, -4.38, 47.16], [-6.27, -6.95, 47.11], [-2.11, -3.15, 46.9], [-3.83, -7.2, 46.73], [-4.76, -5.5, 46.5], [-2.22, -3.28, 45.07], [-4.64, -5.4, 44.71], [-2.11, -3.18, 43.28], [-6.14, -6.86, 43.05], [-4.75, -5.53, 42.88], [-3.7, -7.12, 42.67], [-3.43, -4.3, 42.62], [-1.99, -3.04, 40.95], [-4.83, -5.62, 40.9], [-3.78, -7.2, 40.68], [-2.39, -5.89, 40.54], [-3.31, -4.18, 40.32], [-3.89, -7.3, 38.84], [-3.2, -4.08, 38.53], [-3.77, -7.21, 37.05], [-4.7, -5.51, 36.67], [-3.28, -4.16, 36.73], [-2.28, -5.8, 36.49], [-5.05, -8.36, 36.37], [-7.49, -3.02, 53.43], [-4.57, -2.89, 53.27], [-6.17, -1.83, 53.03], [-4.75, -0.48, 53.15], [-0.49, -4.16, 52.75], [-6.24, -1.92, 51.23], [-0.38, -4.06, 50.96], [-6.13, -1.81, 49.45], [-4.46, -2.79, 49.24], [-0.48, -4.17, 49.1], [-4.61, -0.35, 48.88], [-7.46, -2.95, 48.84], [-6.02, -1.69, 47.16], [-0.56, -4.25, 47.11], [-4.7, -0.46, 46.9], [-6.42, -4.51, 46.73], [-7.35, -2.8, 46.5], [-4.81, -0.58, 45.07], [-7.23, -2.71, 44.71], [-4.7, -0.49, 43.28], [-0.44, -4.17, 43.05], [-7.34, -2.84, 42.88], [-6.29, -4.42, 42.67], [-6.02, -1.61, 42.62], [-4.59, -0.34, 40.95], [-7.42, -2.93, 40.9], [-6.37, -4.51, 40.68], [-4.98, -3.19, 40.53], [-5.91, -1.49, 40.31], [-6.48, -4.6, 38.83], [-5.8, -1.38, 38.53], [-6.36, -4.51, 37.04], [-7.29, -2.81, 36.61], [-5.87, -1.46, 36.71], [-4.87, -3.09, 36.5], [0.66, -5.68, 36.37], [-1.79, -0.33, 53.43], [-7.16, -0.2, 53.27], [1.61, -9.92, 53.03], [-5.27, -8.56, 53.15], [-3.08, -1.46, 52.75], [1.54, -10.0, 51.23], [-2.97, -1.37, 50.96], [1.64, -9.89, 49.45], [-7.05, -0.1, 49.24], [-3.07, -1.47, 49.1], [-5.13, -8.44, 48.88], [-1.75, -0.25, 48.84], [1.76, -9.77, 47.16], [-3.16, -1.56, 47.11], [-5.22, -8.54, 46.9], [-0.72, -1.81, 46.73], [-1.64, -0.11, 46.5], [-5.33, -8.67, 45.07], [-1.53, -0.01, 44.71], [-5.22, -8.57, 43.28], [-3.03, -1.47, 43.05], [-1.64, -0.14, 42.88], [-0.59, -1.73, 42.67], [1.76, -9.69, 42.62], [-5.1, -8.43, 40.96], [-1.72, -0.24, 40.9], [-0.67, -1.82, 40.67], [-7.58, -0.5, 40.53], [-6.43, -9.57, 40.33], [-0.77, -1.93, 38.81], [-6.32, -9.45, 38.54], [-0.67, -1.83, 37.03], [-1.58, -0.12, 36.65], [-6.39, -9.54, 36.75], [-7.48, -0.39, 36.51], [-1.95, -2.97, 36.33]], "largest_force_eV_per_A": 0.044}, "notes_on_the_results": {"warnings": ["Over the whole zone, and with spin–orbit coupling, HSE06 leaves Bi₂Se₃ next to no gap, so it has no band edges to line up."], "why_null": "Values of hse06_gap_eV, bare_ionisation_energy_eV, bare_electron_affinity_eV, valence_offset_eV, conduction_offset_eV and alignment that aren't known to be sound are left out."}, "run_times": ["structure search with the learned potential PET-MAD and D3 (234 atoms): 502 s on 16 vCPUs (Intel Xeon).", "r²SCAN+rVV10 potentials and edges of a bulk crystal in our DFT code, 2 runs (5 to 12 atoms): 6 to 10 s each on 16 vCPUs (AMD EPYC, Intel Xeon).", "HSE06 band edges of a bulk crystal in our DFT code, 2 runs (5 to 12 atoms): 9 to 10 s each on 16 vCPUs (AMD EPYC).", "r²SCAN+rVV10 relaxation of a slab in our DFT code, 3 runs (90 to 234 atoms): 50 to 1,331 s each on 16 vCPUs (Intel Xeon).", "r²SCAN+rVV10 single point of a slab in our DFT code, 3 runs (90 to 234 atoms): 65 to 661 s each on 16 vCPUs (Intel Xeon).", "HSE06 band edges of Bi₂Se₃, at listed points and over the zone, in our DFT code (5 atoms): 15 s on 16 vCPUs (AMD EPYC).", "HSE06 band edges of Bi₂Se₃ over the zone, without and with spin–orbit coupling, each started from r²SCAN, in our DFT code (5 atoms): 351 s on 16 vCPUs (Intel Xeon).", "HSE06 band edges of AlNbO₄, at listed points and over the zone, in our DFT code (12 atoms): 16 s on 16 vCPUs (Intel Xeon)."]}